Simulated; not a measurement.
{"series": "Adsorption of the compounds SiX4 on TiN(111), with a full layer of NH in the places of the next N", "what_changes": "the ligands", "about": "These values are gathered from the members' own records, and the series may have further members that aren't given here. A pair of members is compared in the methods that have both. The methods disagree on it if two put it in opposite orders, each by more than any stated margin, and it's otherwise too close to tell if one is within that margin. Signs are counted likewise. A percentage is null where the mean size is within the margin. Agreement between methods doesn't show that they're right.", "quantities": [{"quantity": "adsorption energy, in eV", "methods_and_checks": ["Plane-wave PAW DFT, with one adsorbate in a periodic slab's cell. A learned potential proposed the poses, r²SCAN+rVV10 relaxed the best, and the other functionals took its lowest structure, which they relaxed again on metals and left as it was elsewhere, so another form may be lower in them. Each value is for the lowest structure found in which the adsorbate stays whole, counted from the clean slab and the free adsorbate, and is negative for binding. A member that reacted in every start, or in effect in its lowest structure, is missing. Reactions weren't searched for and no barrier was calculated, so a member with no remark on a lower product may be only metastable too. Members can also differ in their cell, as each one's coverage shows, and unlike surfaces in their slab's thickness and in how fully they're ended."], "members": [{"member": "SiH4", "note": "1.1 per nm²; no bond to the surface; its class is unchecked against measurements", "r²SCAN+rVV10": -0.21, "rev-vdW-DF2": -0.2, "vdW-DF2": -0.21}, {"member": "SiF4", "note": "1.1 per nm²; no bond to the surface; its class is unchecked against measurements", "r²SCAN+rVV10": -0.26, "rev-vdW-DF2": -0.19, "vdW-DF2": -0.23}, {"member": "SiCl4", "note": "1.1 per nm²; no bond to the surface; its class is unchecked against measurements", "r²SCAN+rVV10": -0.4, "rev-vdW-DF2": -0.35, "vdW-DF2": -0.4}, {"member": "SiBr4", "note": "1.1 per nm²; no bond to the surface; its class is unchecked against measurements", "r²SCAN+rVV10": -0.49, "rev-vdW-DF2": -0.46, "vdW-DF2": -0.57}, {"member": "SiI4", "note": "1.1 per nm²; hydrogen-bonded; its class is unchecked against measurements", "r²SCAN+rVV10": -0.8, "rev-vdW-DF2": -0.79, "vdW-DF2": -0.95}, {"member": "SiMe4", "note": "1.1 per nm²; no bond to the surface; its class is unchecked against measurements", "r²SCAN+rVV10": -0.46, "rev-vdW-DF2": -0.4, "vdW-DF2": -0.42}, {"member": "Si(OEt)4", "note": "0.7 per nm²; no bond to the surface; its class is unchecked against measurements", "r²SCAN+rVV10": -0.86, "rev-vdW-DF2": -0.74, "vdW-DF2": -0.78}], "agreement": {"margin": 0.05, "all methods": {"on_each_member's_sign": {"agree": 7, "disagree": 0}, "on_each_pair's_order": {"agree": 17, "disagree": 1, "too_close_to_tell": 3}}, "rev-vdW-DF2 against r²SCAN+rVV10": {"on_each_member's_sign": {"agree": 7, "disagree": 0}, "on_each_pair's_order": {"agree": 17, "disagree": 0, "too_close_to_tell": 4}, "mean_difference": 0.05, "mean_absolute_difference_as_percent_of_the_mean_size": 10.1, "mean_absolute_difference_in_changes_between_members_as_percent_of_their_mean_size": 15.4}, "vdW-DF2 against r²SCAN+rVV10": {"on_each_member's_sign": {"agree": 7, "disagree": 0}, "on_each_pair's_order": {"agree": 17, "disagree": 1, "too_close_to_tell": 3}, "mean_difference": -0.0114, "mean_absolute_difference_as_percent_of_the_mean_size": 10.9, "mean_absolute_difference_in_changes_between_members_as_percent_of_their_mean_size": 30.8}}}]}